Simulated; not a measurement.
{"material": "Fd-3m Si(110) on Pm-3m ScF₃(100)", "family": "junctions of semiconductors and insulators", "design": {"substrate": "ScF3", "film": "Si", "fit": 1}, "method": "One abrupt interface between two stoichiometric slabs in vacuum, at 0 K, with the film strained to the substrate. Indices are on the axes of each space group's standard setting. Each crystal was relaxed beforehand in r²SCAN+rVV10 in VASP. The learned potential PET-MAD ranked its faces and endings, and with D3 chose the arrangement, and but for magnetic metals and some other magnets set the film's thinning and inner displacements and each slab's far face, which DFT holds as they are. r²SCAN+rVV10 in our DFT code (PAW, 480 eV, dipole correction) relaxed up to 6 Å on each side of the interface, and the same atoms of each slab alone, for up to three pairs of endings. The values are those of the pair with the highest work of separation less the cost of its two cuts, which is the potential's less what the bare slabs gain in DFT. Band edges are those of the unstrained bulk crystals in HSE06, plus any spin–orbit shift from r²SCAN in VASP, lined up by the atoms' potentials in each slab's middle, and followed to the interface along any field there.", "check_against_measurements": {"summary": "The valence offsets were compared with published measurements on 103 pairs, whatever face was measured, and the conduction offsets on 40, many of them derived from measured gaps. They were 0.91 and 0.93 eV off (root mean square). Half of the valence offsets were within 0.38 eV, but 19 missed by over 1 eV, and the worst by 3.9 eV. Sorted afterwards, those with a face that is said to be made neutral by a partly filled plane, or with a warning of a field, did no better than predicting no change, and those with a gap of over 6 eV were about 1.2 eV off. The work and the dipole are unchecked. About a fifth of the library was added after this comparison: most of its magnets, ordered alloys and semimetals, every crystal of over 24 atoms, and those with Pr, Nd or a noble gas.", "properties": {"valence offset": {"bar": "missed, with a mean error in a change of 0.92 eV, against a bar of 0.35 and 1.76 for predicting no change", "least_change_taken_as_resolved": "0.95 eV"}, "conduction offset": {"bar": "missed, with a mean error in a change of 0.70 eV, against a bar of 0.35 and 1.42 for predicting no change", "least_change_taken_as_resolved": "0.95 eV"}}}, "known_limit": "Our DFT code often warns that a k-mesh, which is shifted off Γ, lacks the crystal's symmetry. For 107 bulk crystals with that warning, the HSE06 gaps were within 0.1 eV of VASP's. Its effect on the slabs is untested.", "warnings": ["Nothing tests how far the two crystals would react in time, or whether this interface could be grown. Other faces, endings or oxygen contents can give very different values."], "caution": "Some of these results are doubtful; see the notes after them.", "substrate": {"formula": "ScF3", "space_group": "Pm-3m", "lattice_lengths_A": [4.032, 4.032, 4.032], "face": "(100)", "cells_in_the_ending": 2, "outer_planes_before_relaxing": "F, Sc₂F₄ at 2.0 Å", "on_the_relaxed_bare_face": "each element's outermost atom lies at a depth of 0.0 Å for F and 1.8 Å for Sc", "hse06_gap_eV": 8.79, "r2scan_rvv10_gap_without_spin_orbit_coupling_eV": 6.98, "spin_orbit_coupling_included": false, "bare_ionisation_energy_eV": 11.94, "bare_electron_affinity_eV": 3.15}, "film": {"formula": "Si", "space_group": "Fd-3m", "lattice_lengths_A": [5.431, 5.431, 5.431], "face": "(110)", "cells_in_the_ending": 1, "outer_planes_before_relaxing": "Si₂, Si₂ at 1.9 Å", "note": "The lattice lengths are the unstrained crystal's, and the bare levels the strained film's.", "hse06_gap_eV": 1.12, "r2scan_rvv10_gap_without_spin_orbit_coupling_eV": 0.72, "spin_orbit_coupling_included": false, "bare_ionisation_energy_eV": 5.66, "bare_electron_affinity_eV": 4.54}, "fit": "3 cells of Si(110) on 4 of ScF₃(100), with [001] along [011], in 65.0 Å² and 158 atoms; the film is strained by +5.0% and −1.0% in the plane and −1.3% along its normal", "values": {"valence_offset_eV": 6.21, "conduction_offset_eV": -1.47, "work_of_separation_J_per_m2": 0.96, "shortest_distance_across_A": 1.74, "interface_dipole_eV": -0.08, "alignment": "straddling (type I), with the lower conduction edge in Si and the higher valence edge in Si"}, "standard_errors": {}, "definitions": {"valence_offset_eV": "The film's valence edge less the substrate's.", "conduction_offset_eV": "The film's conduction edge less the substrate's.", "work_of_separation_J_per_m2": "The energy to part the interface into two relaxed slabs, with the film still strained.", "shortest_distance_across_A": "The shortest distance between an atom of the substrate and one of the film.", "interface_dipole_eV": "How far joining raises the film's levels against the substrate's, from where a common vacuum level puts them."}, "search": ["the learned potential PET-MAD, with D3's dispersion, relaxed 32 placings, and has a work of separation of 1.13 J/m² for this one", "ScF₃(100) is made neutral by a partly filled outer plane, and ends, before relaxing and in 2 cells of its face, in F, Sc₂F₄ at 2.0 Å", "Si ends, before relaxing and in one cell of its face, in Si₂, Si₂ at 1.9 Å", "the far face of Si, away from the interface, is capped with hydrogen, which the count of atoms includes"], "other_endings": [], "bonding": "shortest distance across 1.74 Å (Si–F, the film's atom first); contacts within 1.17 times their covalent radii and 0.7 Å of both atoms' shortest: Si–F 3.1 per nm² at 1.74 Å, Si–Sc 3.1 per nm² at 2.90–3.27 Å", "structure": {"cell_A": [[4.032, 4.032, 0.0], [-8.063, 8.063, 0.0], [0.0, 0.0, 57.6]], "symbols": "F Sc F F Sc F F F F Sc F F Sc F F F F Sc F F Sc F F F F Sc F F Sc F F F F Sc F F Sc F F F F Sc F F Sc F F F F Sc F F Sc F F F F Sc F F Sc F F F F Sc F F Sc F F F F Sc F F Sc F F F Si Si Si Si Si Si Si Si Si Si Si Si Si Si Si Si Si Si Si Si Si Si Si Si H H Si Si Si Si Si Si Si Si Si Si Si Si Si Si Si Si Si Si Si Si Si Si Si Si H H Si Si Si Si Si Si Si Si Si Si Si Si Si Si Si Si Si Si Si Si Si Si Si Si H H", "substrate_atoms": 80, "positions_from_the_learned_potential_A": [[0.01, 0.03, 7.13], [-4.03, 12.09, 8.96], [1.97, 4.04, 9.05], [-0.02, 6.0, 9.04], [-0.0, 4.03, 9.26], [-1.97, 4.02, 9.07], [0.01, 2.06, 9.07], [4.03, 4.03, 11.16], [0.0, 4.04, 11.19], [0.0, 0.0, 13.18], [2.02, 4.03, 13.18], [-0.0, 6.05, 13.18], [0.0, 4.03, 13.18], [-2.02, 4.03, 13.18], [0.0, 2.02, 13.18], [0.0, 0.0, 15.2], [0.0, 4.03, 15.2], [0.0, 0.0, 17.21], [2.02, 4.03, 17.21], [-0.0, 6.05, 17.21], [0.0, 4.03, 17.21], [-2.02, 4.03, 17.21], [0.0, 2.02, 17.21], [0.0, 0.0, 19.23], [0.0, 4.03, 19.23], [0.0, 0.0, 21.24], [2.02, 4.03, 21.24], [-0.0, 6.05, 21.24], [0.0, 4.03, 21.24], [-2.02, 4.03, 21.24], [0.0, 2.02, 21.24], [4.0, 4.03, 23.27], [-0.01, 4.07, 23.26], [4.02, 4.04, 25.27], [2.0, 3.94, 25.28], [0.03, 6.04, 25.31], [0.01, 4.04, 25.19], [-2.01, 4.15, 25.3], [-0.12, 2.03, 25.2], [0.18, 3.72, 27.26], [-4.02, 4.06, 7.13], [-0.0, 8.06, 8.96], [-2.07, 8.07, 9.05], [-4.05, 10.03, 9.04], [-4.03, 8.06, 9.26], [-6.0, 8.05, 9.07], [-4.03, 6.1, 9.07], [-0.01, 8.07, 11.16], [-4.03, 8.07, 11.19], [-4.03, 4.03, 13.18], [-2.02, 8.06, 13.18], [-4.03, 10.08, 13.18], [-4.03, 8.06, 13.18], [-6.05, 8.06, 13.18], [-4.03, 6.05, 13.18], [-4.03, 4.03, 15.2], [-4.03, 8.06, 15.2], [-4.03, 4.03, 17.21], [-2.02, 8.06, 17.21], [-4.03, 10.08, 17.21], [-4.03, 8.06, 17.21], [-6.05, 8.06, 17.21], [-4.03, 6.05, 17.21], [-4.03, 4.03, 19.23], [-4.03, 8.06, 19.23], [-4.03, 4.03, 21.24], [-2.02, 8.06, 21.24], [-4.03, 10.08, 21.24], [-4.03, 8.06, 21.24], [-6.05, 8.06, 21.24], [-4.03, 6.05, 21.24], [-0.05, 8.09, 23.37], [-3.95, 8.04, 23.31], [-4.02, 4.03, 25.36], [-2.02, 7.97, 25.55], [-3.91, 10.09, 25.29], [-4.04, 8.09, 25.26], [-6.05, 8.12, 25.18], [-4.07, 6.06, 25.44], [-4.63, 8.55, 27.29], [0.4, 6.2, 49.19], [-1.91, 6.57, 49.2], [-2.95, 5.54, 47.35], [-2.6, 3.2, 47.35], [0.41, 6.22, 45.47], [-1.93, 6.56, 45.47], [-2.95, 5.55, 43.58], [-2.61, 3.2, 43.58], [0.41, 6.22, 41.68], [-1.94, 6.56, 41.68], [-2.95, 5.55, 39.79], [-2.61, 3.2, 39.79], [0.41, 6.22, 37.89], [-1.94, 6.56, 37.89], [-2.95, 5.55, 36.0], [-2.61, 3.2, 36.0], [0.41, 6.22, 34.1], [-1.94, 6.56, 34.1], [-2.94, 5.53, 32.21], [-2.59, 3.18, 32.21], [0.44, 6.21, 30.3], [-1.87, 6.61, 30.37], [-3.16, 5.3, 28.96], [-2.73, 3.16, 28.32], [0.96, 6.76, 50.46], [-2.47, 6.02, 50.47], [-2.29, 8.89, 49.19], [-4.6, 9.26, 49.2], [-5.64, 8.23, 47.35], [-5.29, 5.89, 47.35], [-2.27, 8.9, 45.47], [-4.62, 9.25, 45.47], [-5.63, 8.23, 43.58], [-5.29, 5.88, 43.58], [-2.27, 8.91, 41.68], [-4.62, 9.24, 41.68], [-5.63, 8.23, 39.79], [-5.29, 5.88, 39.79], [-2.27, 8.91, 37.89], [-4.62, 9.24, 37.89], [-5.63, 8.23, 36.0], [-5.29, 5.88, 36.0], [-2.27, 8.91, 34.1], [-4.62, 9.24, 34.1], [-5.65, 8.24, 32.22], [-5.29, 5.9, 32.24], [-2.3, 8.91, 30.38], [-4.61, 9.29, 30.37], [-5.64, 8.12, 28.62], [-5.32, 5.82, 28.5], [-1.73, 9.45, 50.46], [-5.16, 8.71, 50.47], [3.09, 3.51, 49.19], [0.77, 3.89, 49.2], [-0.26, 2.85, 47.35], [0.09, 0.51, 47.35], [3.1, 3.53, 45.47], [0.75, 3.87, 45.47], [-0.26, 2.86, 43.58], [0.08, 0.51, 43.58], [3.1, 3.53, 41.68], [0.75, 3.87, 41.68], [-0.26, 2.86, 39.79], [0.08, 0.51, 39.79], [3.1, 3.53, 37.89], [0.75, 3.87, 37.89], [-0.26, 2.86, 36.0], [0.08, 0.51, 36.0], [3.1, 3.53, 34.1], [0.75, 3.87, 34.1], [-0.24, 2.85, 32.21], [0.06, 0.5, 32.18], [3.14, 3.57, 30.19], [0.78, 3.87, 30.33], [-0.4, 2.78, 28.59], [0.12, 0.48, 28.18], [3.64, 4.07, 50.46], [0.21, 3.33, 50.47]], "relaxed_positions_A": [[0.01, 0.03, 7.13], [-4.03, 12.09, 8.96], [1.97, 4.04, 9.05], [-0.02, 6.0, 9.04], [-0.0, 4.03, 9.26], [-1.97, 4.02, 9.07], [0.01, 2.06, 9.07], [4.03, 4.03, 11.16], [0.0, 4.04, 11.19], [0.0, 0.0, 13.18], [2.02, 4.03, 13.18], [0.0, 6.05, 13.18], [0.0, 4.03, 13.18], [-2.02, 4.03, 13.18], [0.0, 2.02, 13.18], [0.0, 0.0, 15.2], [0.0, 4.03, 15.2], [0.0, 0.0, 17.21], [2.02, 4.03, 17.21], [0.0, 6.05, 17.21], [0.0, 4.03, 17.21], [-2.02, 4.03, 17.21], [0.0, 2.02, 17.21], [0.0, 0.0, 19.23], [0.0, 4.03, 19.23], [0.0, 0.0, 21.24], [2.02, 4.03, 21.24], [0.0, 6.05, 21.24], [0.0, 4.03, 21.24], [-2.02, 4.03, 21.24], [0.0, 2.02, 21.24], [3.98, 4.03, 23.23], [0.01, 4.07, 23.22], [4.02, 4.06, 25.26], [2.01, 4.02, 25.21], [-0.0, 6.06, 25.25], [0.01, 4.05, 25.18], [-2.0, 4.14, 25.22], [-0.06, 2.04, 25.1], [0.21, 3.69, 27.2], [-4.02, 4.06, 7.13], [-0.0, 8.06, 8.96], [-2.07, 8.07, 9.05], [-4.05, 10.03, 9.04], [-4.03, 8.06, 9.26], [-6.0, 8.05, 9.07], [-4.03, 6.1, 9.07], [-0.01, 8.07, 11.16], [-4.03, 8.07, 11.19], [-4.03, 4.03, 13.18], [-2.02, 8.06, 13.18], [-4.03, 10.08, 13.18], [-4.03, 8.06, 13.18], [-6.05, 8.06, 13.18], [-4.03, 6.05, 13.18], [-4.03, 4.03, 15.2], [-4.03, 8.06, 15.2], [-4.03, 4.03, 17.21], [-2.02, 8.06, 17.21], [-4.03, 10.08, 17.21], [-4.03, 8.06, 17.21], [-6.05, 8.06, 17.21], [-4.03, 6.05, 17.21], [-4.03, 4.03, 19.23], [-4.03, 8.06, 19.23], [-4.03, 4.03, 21.24], [-2.02, 8.06, 21.24], [-4.03, 10.08, 21.24], [-4.03, 8.06, 21.24], [-6.05, 8.06, 21.24], [-4.03, 6.05, 21.24], [-0.02, 8.08, 23.32], [-3.97, 8.07, 23.26], [-4.02, 4.05, 25.38], [-2.03, 8.0, 25.38], [-3.96, 10.11, 25.21], [-4.05, 8.11, 25.23], [-6.06, 8.1, 25.08], [-4.01, 6.08, 25.31], [-4.63, 8.51, 27.21], [0.41, 6.17, 49.1], [-1.9, 6.54, 49.1], [-2.94, 5.51, 47.26], [-2.59, 3.17, 47.25], [0.42, 6.18, 45.37], [-1.92, 6.52, 45.37], [-2.94, 5.51, 43.48], [-2.6, 3.16, 43.48], [0.42, 6.18, 41.59], [-1.92, 6.52, 41.59], [-2.94, 5.51, 39.69], [-2.6, 3.16, 39.69], [0.42, 6.18, 37.8], [-1.92, 6.52, 37.8], [-2.94, 5.51, 35.9], [-2.6, 3.16, 35.9], [0.42, 6.18, 34.01], [-1.92, 6.52, 34.01], [-2.96, 5.48, 32.11], [-2.58, 3.14, 32.1], [0.45, 6.17, 30.2], [-1.85, 6.59, 30.26], [-3.2, 5.27, 28.94], [-2.72, 3.14, 28.23], [0.97, 6.72, 50.37], [-2.46, 5.98, 50.37], [-2.28, 8.85, 49.1], [-4.59, 9.23, 49.1], [-5.63, 8.19, 47.26], [-5.28, 5.86, 47.25], [-2.26, 8.87, 45.37], [-4.61, 9.21, 45.37], [-5.62, 8.2, 43.48], [-5.28, 5.85, 43.48], [-2.26, 8.87, 41.59], [-4.61, 9.21, 41.59], [-5.62, 8.2, 39.69], [-5.28, 5.85, 39.69], [-2.26, 8.87, 37.8], [-4.61, 9.21, 37.8], [-5.62, 8.2, 35.9], [-5.28, 5.85, 35.9], [-2.26, 8.87, 34.01], [-4.61, 9.21, 34.01], [-5.64, 8.22, 32.13], [-5.29, 5.87, 32.12], [-2.28, 8.89, 30.26], [-4.6, 9.24, 30.26], [-5.63, 8.04, 28.55], [-5.35, 5.73, 28.3], [-1.72, 9.41, 50.37], [-5.15, 8.67, 50.37], [3.1, 3.48, 49.1], [0.78, 3.85, 49.1], [-0.25, 2.82, 47.26], [0.1, 0.48, 47.25], [3.11, 3.5, 45.37], [0.76, 3.84, 45.37], [-0.25, 2.82, 43.48], [0.09, 0.47, 43.48], [3.11, 3.5, 41.59], [0.76, 3.83, 41.59], [-0.25, 2.82, 39.69], [0.09, 0.47, 39.69], [3.11, 3.5, 37.8], [0.76, 3.83, 37.8], [-0.25, 2.82, 35.9], [0.09, 0.47, 35.9], [3.11, 3.5, 34.01], [0.76, 3.83, 34.01], [-0.23, 2.81, 32.12], [0.07, 0.46, 32.08], [3.15, 3.53, 30.1], [0.79, 3.83, 30.24], [-0.39, 2.75, 28.53], [0.14, 0.46, 28.12], [3.65, 4.04, 50.37], [0.22, 3.3, 50.37]], "largest_force_eV_per_A": 0.078}, "notes_on_the_results": {"warnings": ["ScF₃'s bare levels, and so the dipole, are those of its partly filled plane, and may be far from a real surface's. So may the line-up, where the crystals hardly bond."]}, "run_times": ["structure search with the learned potential PET-MAD and D3 (158 atoms): 354 s on 16 vCPUs (AMD EPYC).", "r²SCAN+rVV10 potentials and edges of a bulk crystal in our DFT code, 2 runs (2 to 4 atoms): 5 to 6 s each on 16 vCPUs (AMD EPYC, Intel Xeon).", "HSE06 band edges of a bulk crystal in our DFT code, 2 runs (2 to 4 atoms): 5 to 6 s each on 16 vCPUs (AMD EPYC, Intel Xeon).", "r²SCAN+rVV10 relaxation of a slab in our DFT code, 3 runs (78 to 158 atoms): 57 to 434 s each on 16 vCPUs (AMD EPYC).", "r²SCAN+rVV10 single point of a slab in our DFT code, 3 runs (78 to 158 atoms): 17 to 81 s each on 16 vCPUs (AMD EPYC, Intel Xeon)."]}